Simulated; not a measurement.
{"series": "A film of wurtzite Al₀.₆₇Sc₀.₃₃N (0001), 8 cation planes thick, at the polar bulk's lattice, between Ir-ended IrAl(001) electrodes, polarised upwards, with one N moved from the film's outermost layer into the electrode", "what_changes": "the defect's depth, from the bottom", "about": "These values are gathered from the members' own records, and the series may have further members that aren't given here. A pair of members is compared in the methods that have both. The methods disagree on it if two put it in opposite orders, each by more than any stated margin, and it's otherwise too close to tell if one is within that margin. Signs are counted likewise. A percentage is null where the mean size is within the margin. Agreement between methods doesn't show that they're right.", "quantities": [{"quantity": "the energy to make the defect, in eV", "methods_and_checks": ["Each is a shorted, periodic stack at 0 K, relaxed in r²SCAN+rVV10 in VASP from one domain, with interfaces that the learned potential PET-MAD proposed. The other methods are single points on that structure. The electrodes are strained onto the film, by amounts and in cells that can differ between members. An alloy is one ordered arrangement. A stack with an electrode of pure Fe, Co or Ni has collinear spin, and any other has no spin, even if it's magnetic. A defect can trade electrons with the electrodes, and a charged one is then a sheet of charge, which can cost more than a dilute one would. These energies have no measured values to be checked against. Faces of nearly the same energy can have very different barriers, and the search can miss a lower one. Between HfO₂, Hf₀.₅Zr₀.₅O₂ and ZrO₂ on one electrode, beyond the usual shift between those films, 30% of the barriers differed by over 0.25 eV (14% of their mean), and the worst by 2.5 eV, which can reverse the change on switching. So such a difference may come from the face that was found, and not from the film or electrode."], "members": [{"member": "at the bottom face", "note": "There is one in 83 Å², and the emptied site is -0.5 Å above the bottom cation plane and the atom is -3.7 Å above the bottom cation plane.", "r²SCAN+rVV10": 3.44, "PBEsol": 3.06, "LDA": 3.06, "RPBE": 3.21}, {"member": "at the top face", "note": "There is one in 83 Å², and the emptied site is 17.0 Å above the bottom cation plane and the atom is 20.9 Å above the bottom cation plane.", "r²SCAN+rVV10": 4.16, "PBEsol": 3.67, "LDA": 3.99, "RPBE": 2.76}], "agreement": {"margin": 0.05, "all methods": {"on_each_member's_sign": {"agree": 2, "disagree": 0}, "on_each_pair's_order": {"agree": 0, "disagree": 1}}, "PBEsol against r²SCAN+rVV10": {"on_each_member's_sign": {"agree": 2, "disagree": 0}, "on_each_pair's_order": {"agree": 1, "disagree": 0}, "mean_difference": -0.435, "mean_absolute_difference_as_percent_of_the_mean_size": 11.4, "mean_absolute_difference_in_changes_between_members_as_percent_of_their_mean_size": 15.3}, "LDA against r²SCAN+rVV10": {"on_each_member's_sign": {"agree": 2, "disagree": 0}, "on_each_pair's_order": {"agree": 1, "disagree": 0}, "mean_difference": -0.275, "mean_absolute_difference_as_percent_of_the_mean_size": 7.2, "mean_absolute_difference_in_changes_between_members_as_percent_of_their_mean_size": 29.2}, "RPBE against r²SCAN+rVV10": {"on_each_member's_sign": {"agree": 2, "disagree": 0}, "on_each_pair's_order": {"agree": 0, "disagree": 1}, "mean_difference": -0.815, "mean_absolute_difference_as_percent_of_the_mean_size": 21.4, "mean_absolute_difference_in_changes_between_members_as_percent_of_their_mean_size": 162.5}}}]}